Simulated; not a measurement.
{"series": "O replaced by S (2/3 for each (1×1) cell), on bare (110) faces of the class: oxide", "what_changes": "the material, and with it the slab's cell and thickness", "about": "These values are gathered from the members' own records, and the series may have further members that aren't given here. A pair of members is compared in the methods that have both. The methods disagree on it if two put it in opposite orders, each by more than any stated margin, and it's otherwise too close to tell if one is within that margin. Signs are counted likewise. A percentage is null where the mean size is within the margin. Agreement between methods doesn't show that they're right.", "quantities": [{"quantity": "the mean energy of O(surface) + H₂S(g) → S(surface) + H₂O(g), in eV", "methods_and_checks": ["r²SCAN+rVV10, on the lowest structures that a search on learned potentials and DFT's relaxations found. A mean or a change counts from the starting surface. RPBE, rev-vdW-DF2 and HSE06 are single points on the r²SCAN+rVV10 structures and lattice, and of those only rev-vdW-DF2 has dispersion. The cell keeps the untreated lattice, so a modified layer can be strained. Energies have no zero-point, thermal or spin–orbit terms, and none is a barrier. These values haven't been checked against measurements."], "members": [{"member": "bare rutile GeO₂(110), at 3.7 per nm²", "note": "Back bonds broken in the cell, besides those of the atoms that were exchanged: 2. Added atoms that lie beneath a neighbour: 0. Atoms other than H, N, O, S and halogens that lie over 1.2 Å from the starting places that they best match: 1 Ge (up to 5.0 Å; 1 lifted by over 1.5 Å, and at most 2.6). New bonds among the surface's own atoms: 1 Ge–O.", "r²SCAN+rVV10": 0.2, "RPBE": 0.04, "rev-vdW-DF2": 0.08, "HSE06": 0.09}, {"member": "bare rutile SnO₂(110), at 3.1 per nm²", "note": "The added atoms lie on the surface, and break none of its back bonds.", "r²SCAN+rVV10": -0.55, "RPBE": -0.4, "rev-vdW-DF2": -0.58, "HSE06": -0.56}, {"member": "bare rutile TiO₂(110), at 3.5 per nm²", "note": "The added atoms lie on the surface, and break none of its back bonds.", "r²SCAN+rVV10": 0.61, "RPBE": 0.79, "rev-vdW-DF2": 0.58, "HSE06": 0.63}], "agreement": {"margin": 0.03, "all methods": {"on_each_member's_sign": {"agree": 3, "disagree": 0}, "on_each_pair's_order": {"agree": 3, "disagree": 0}}, "RPBE against r²SCAN+rVV10": {"on_each_member's_sign": {"agree": 3, "disagree": 0}, "on_each_pair's_order": {"agree": 3, "disagree": 0}, "mean_difference": 0.0567, "mean_absolute_difference_as_percent_of_the_mean_size": 36.0, "mean_absolute_difference_in_changes_between_members_as_percent_of_their_mean_size": 29.3}, "rev-vdW-DF2 against r²SCAN+rVV10": {"on_each_member's_sign": {"agree": 3, "disagree": 0}, "on_each_pair's_order": {"agree": 3, "disagree": 0}, "mean_difference": -0.06, "mean_absolute_difference_as_percent_of_the_mean_size": 13.2, "mean_absolute_difference_in_changes_between_members_as_percent_of_their_mean_size": 7.8}, "HSE06 against r²SCAN+rVV10": {"on_each_member's_sign": {"agree": 3, "disagree": 0}, "on_each_pair's_order": {"agree": 3, "disagree": 0}, "mean_difference": -0.0333, "mean_absolute_difference_as_percent_of_the_mean_size": 10.3, "mean_absolute_difference_in_changes_between_members_as_percent_of_their_mean_size": 11.2}}}, {"quantity": "the rise of the vacuum level over the slab's inside, in eV", "methods_and_checks": [{"for": ["bare rutile GeO₂(110), at 3.7 per nm²"], "about": "r²SCAN+rVV10, on the lowest structures that a search on learned potentials and DFT's relaxations found. A mean or a change counts from the starting surface. RPBE, rev-vdW-DF2 and HSE06 are single points on the r²SCAN+rVV10 structures and lattice, and of those only rev-vdW-DF2 has dispersion. The cell keeps the untreated lattice, so a modified layer can be strained. Energies have no zero-point, thermal or spin–orbit terms, and none is a barrier. These values haven't been checked against measurements. A rebuilt layer's shift of levels depends on the structure that its search ended in, which all the methods share. In 76 such layers a second search moved it by a mean 22% (0.24 eV) in r²SCAN+rVV10, and by up to 2 eV, with a change of sign. It moved 78 plain overlayers' shifts by a mean 4%, and seven of those by 0.05 to 0.5 eV."}, {"for": ["bare rutile SnO₂(110), at 3.1 per nm²", "bare rutile TiO₂(110), at 3.5 per nm²"], "about": "r²SCAN+rVV10, on the lowest structures that a search on learned potentials and DFT's relaxations found. A mean or a change counts from the starting surface. RPBE, rev-vdW-DF2 and HSE06 are single points on the r²SCAN+rVV10 structures and lattice, and of those only rev-vdW-DF2 has dispersion. The cell keeps the untreated lattice, so a modified layer can be strained. Energies have no zero-point, thermal or spin–orbit terms, and none is a barrier. These values haven't been checked against measurements."}], "members": [{"member": "bare rutile GeO₂(110), at 3.7 per nm²", "r²SCAN+rVV10": -0.18, "RPBE": -0.1, "rev-vdW-DF2": -0.22, "HSE06": -0.18}, {"member": "bare rutile SnO₂(110), at 3.1 per nm²", "r²SCAN+rVV10": -0.24, "RPBE": -0.19, "rev-vdW-DF2": -0.29, "HSE06": -0.29}, {"member": "bare rutile TiO₂(110), at 3.5 per nm²", "r²SCAN+rVV10": 0.39, "RPBE": 0.41, "rev-vdW-DF2": 0.32, "HSE06": 0.39}], "agreement": {"margin": 0.03, "all methods": {"on_each_member's_sign": {"agree": 3, "disagree": 0}, "on_each_pair's_order": {"agree": 3, "disagree": 0}}, "RPBE against r²SCAN+rVV10": {"on_each_member's_sign": {"agree": 3, "disagree": 0}, "on_each_pair's_order": {"agree": 3, "disagree": 0}, "mean_difference": 0.05, "mean_absolute_difference_as_percent_of_the_mean_size": 18.5, "mean_absolute_difference_in_changes_between_members_as_percent_of_their_mean_size": 9.5}, "rev-vdW-DF2 against r²SCAN+rVV10": {"on_each_member's_sign": {"agree": 3, "disagree": 0}, "on_each_pair's_order": {"agree": 3, "disagree": 0}, "mean_difference": -0.0533, "mean_absolute_difference_as_percent_of_the_mean_size": 19.8, "mean_absolute_difference_in_changes_between_members_as_percent_of_their_mean_size": 4.8}, "HSE06 against r²SCAN+rVV10": {"on_each_member's_sign": {"agree": 3, "disagree": 0}, "on_each_pair's_order": {"agree": 3, "disagree": 0}, "mean_difference": -0.0167, "mean_absolute_difference_as_percent_of_the_mean_size": 6.2, "mean_absolute_difference_in_changes_between_members_as_percent_of_their_mean_size": 7.9}}}]}